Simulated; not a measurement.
{"subject": "Diffusion of In along the Σ5 (210)[001] symmetric tilt boundary of Cu (fcc)", "series": ["Solutes and the host's own atoms diffusing along the Σ5 (210)[001] symmetric tilt boundary of Cu (fcc), in which the moving element changes", "Diffusion of In along grain boundaries of Cu (fcc), in which the boundary changes", "Diffusion of In along the Σ5 (210)[001] symmetric tilt boundary of metals, in which the host changes"], "method": "Plane-wave PAW r²SCAN, at a cutoff of 450 eV, with no spin–orbit coupling, zero-point energy, tunnelling or entropy. The periodic cell has 180 sites and one defect, 8.8 Å from its images. Its size is fixed, as are the atoms at its second boundary, 12.3 Å away. The perfect crystal's cell has 108 sites, and meshes that are about as dense. A learned potential proposed the defect's forms and the hops between them, some of several atoms at once, within about 4.5 Å of the boundary. An optimiser of ours then relaxed on r²SCAN's forces the forms that might be lowest, and the forms and saddles of the lowest routes, aiming at 0.03 eV/Å, on 4 k-points and with a Gaussian smearing of 0.25 eV. Those runs had no spin. It passed by those of the host's hops that the potential, corrected by the case's DFT results, put about 0.3 eV or more under their route's top. Hops in which atoms pass from site to site in a ring round the cell were left out. Each relaxed hop was traced from end to end, in steps that move no atom by more than about 1 Å, so a short one may have no points but its ends and its top. No frequencies were calculated. Each energy is a single point on 27 k-points, with a search for lower electronic states, extrapolated from a smearing of 0.15 eV. There the program solves a few k-points and interpolates to the rest, and the search's trials take a coarser mesh. The other methods are such single points on r²SCAN's deciding structures, on 27 k-points, scaled to their own volume of Cu: PBEsol (360 eV, lengths × 0.9964) and RPBE (360 eV, lengths × 1.0269). Lengths, charges and moments are r²SCAN's. A route is a chain of hops that carries In on without end, at least partly along the named direction, and its migration barrier is its highest point over that defect's lowest form. A guest and its vacancy or extra atom travel together, within about half the cell's width, so routes on which they part are left out. Each activation energy counts from the lowest state in its own cell, so where the boundary binds the mover it can have a higher one than the crystal and still carry more. An activation energy adds the cost of forming that defect from the lowest state of In in the same cell, with the host's atoms taken from or given to the perfect crystal.", "known_errors": "In random cases without a gap, a second search, twice as hard and on another potential, changed the easiest direction's value by 0.03 eV on average (2% of the mean value), and by over 0.1 eV in 4 of 32, and the other direction's by 0.02 eV on average (1% of the mean value), and by over 0.1 eV in 3 of 32. In tests, mostly of metals' grain boundaries, a new search in a cell of about twice the area changed the easiest direction's value by 0.15 eV on average (8% of the mean value), and by over 0.1 eV in 7 of 12, and the other direction's by 0.13 eV on average (6% of the mean value), and by over 0.1 eV in 3 of 11. One ordered boundary or interface at 0 K isn't a real one, which is more disordered and has many routes.", "lab_check": "This sort missed its lab check, of activation energies in metals. Differences between guests in one metal were off by 0.41 eV, or 148% of their measured size. Differences between metals' self-diffusion were off by 0.50 eV, or 54% of their measured size. Most guests' measurements are of the triple product, which includes segregation, and were compared with the route's top over the guest in the perfect crystal. The median of three of our higher-energy boundaries stood for a polycrystal. Each was taken in its easiest direction, though a real polycrystal needs the harder ones too.", "clean_boundary": {"method": "r²SCAN", "crystal": "fcc", "sigma": 5, "disorientation_deg": 36.87, "energy_J_m2": 0.999, "excess_volume_A": 0.35, "work_of_separation_J_m2": 2.86, "roomiest_hole_radius_A": 2.02, "roomiest_hole_radius_in_the_bulk_A": 1.79, "repeat_in_coincidence_cells": 1, "found_by": "A search of 1,082 trials on interatomic potentials, ranked by the learned PET-MAD, varied the grains' slide, the boundary's number of atoms and its repeat, at the crystal's composition. r²SCAN relaxed the lowest candidates, and this is the lowest of those that ended soundly, or the simplest that ties with it."}, "doubts": ["Some of these results are doubtful; see the notes after them."], "in_the_perfect_crystal": [{"defect": "In on a site", "searched": {"PET-MAD": {"starts": 5, "forms": 1}, "r²SCAN": {"forms": 1}}, "forms": [{"form": "A", "In": {"neighbours_A": {"Cu": [2.61, 2.61, 2.61, 2.61, 2.61, 2.62, 2.62, 2.62, 2.62, 2.62, 2.62, 2.62]}, "next_atom_beyond_those_A": 3.58, "Voronoi_volume_A3": 12.6, "from_the_nearest_Cu_site_A": 0.0, "Bader_charge_e": 0.42}, "over_the_lowest_form_eV": {"r²SCAN": 0.0}}], "lowest_form_over_the_lowest_state_of_In_here_eV": {"r²SCAN": 0.0, "PBEsol": 0.0, "RPBE": 0.0}}, {"defect": "In in place of Cu, with one Cu vacancy", "searched": {"PET-MAD": {"starts": 20, "forms": 5, "paths": 9}, "r²SCAN": {"forms": 2, "paths": 2, "further_tops_looked_at": 1}}, "forms": [{"form": "A", "In": {"neighbours_A": {"Cu": [2.56, 2.56, 2.56, 2.56, 2.61, 2.61, 2.69, 2.69, 2.69, 2.69, 2.76]}, "next_atom_beyond_those_A": 3.38, "Voronoi_volume_A3": 14.1, "from_the_nearest_Cu_site_A": 0.22, "Bader_charge_e": 0.43}, "emptiest_Cu_site_before_it_was_emptied": {"neighbours_A": {"Cu": [2.53, 2.53, 2.53, 2.53, 2.53, 2.53, 2.53, 2.53, 2.53, 2.53, 2.53, 2.53]}, "next_atom_beyond_those_A": 3.58, "Voronoi_volume_A3": 11.4}, "nearest_atom_to_that_site_now_A": 2.31, "In_to_that_A": 2.31, "over_the_lowest_form_eV": {"r²SCAN": 0.0}}, {"form": "B", "In": {"neighbours_A": {"Cu": [2.61, 2.61, 2.61, 2.61, 2.61, 2.62, 2.62, 2.62, 2.62, 2.62, 2.62, 2.62]}, "next_atom_beyond_those_A": 3.56, "Voronoi_volume_A3": 12.7, "from_the_nearest_Cu_site_A": 0.02, "Bader_charge_e": 0.42}, "emptiest_Cu_site_before_it_was_emptied": {"neighbours_A": {"Cu": [2.53, 2.53, 2.53, 2.53, 2.53, 2.53, 2.53, 2.53, 2.53, 2.53, 2.53, 2.53]}, "next_atom_beyond_those_A": 3.58, "Voronoi_volume_A3": 11.4}, "nearest_atom_to_that_site_now_A": 2.43, "In_to_that_A": 4.36, "over_the_lowest_form_eV": {"r²SCAN": 0.29}}], "lowest_form_over_the_lowest_state_of_In_here_eV": {"r²SCAN": 0.86, "PBEsol": 0.96, "RPBE": 0.75}, "main_hops": [{"hop": 1, "between_forms": ["A", "A"], "atoms_that_move_A": [["In", 2.09]], "In_at_the_top": {"neighbours_A": {"Cu": [2.46, 2.46, 2.46, 2.46, 2.78, 2.79, 2.79, 2.79]}, "next_atom_beyond_those_A": 3.32, "Voronoi_volume_A3": 15.6, "Bader_charge_e": 0.5}, "top_over_its_two_ends_eV": {"r²SCAN": [0.43, 0.43]}, "top_over_the_lowest_form_eV": {"r²SCAN": 0.43}}, {"hop": 2, "between_forms": ["A", "B"], "atoms_that_move_A": [["Cu", 2.42]], "Cu_at_the_top": {"neighbours_A": {"Cu": [2.34, 2.34, 2.34, 2.35]}, "next_atom_beyond_those_A": 2.74, "Voronoi_volume_A3": 14.5, "Bader_charge_e": 0.07}, "top_over_its_two_ends_eV": {"r²SCAN": [0.83, 0.54]}, "top_over_the_lowest_form_eV": {"r²SCAN": 0.83}}], "lowest_route_in_any_direction": {"hops_in_a_repeat": 7, "repeat_A": 2.53, "highest_hop": 2, "migration_barrier_eV": {"r²SCAN": 0.83, "PBEsol": 0.84, "RPBE": 0.71}}}, {"defect": "In as an interstitial, or on a site beside an interstitial Cu atom", "not_calculated": "The learned potential put this defect's forms, and any routes that it found, over 1 eV above another's."}], "at_the_boundary": [{"defect": "In on a site", "searched": {"PET-MAD": {"starts": 22, "forms": 6}, "r²SCAN": {"forms": 1}}, "forms": [{"form": "A", "In": {"height_A": 0.0, "neighbours_A": {"Cu": [2.69, 2.7, 2.7, 2.7, 2.7, 2.71, 2.71, 2.71, 2.73, 2.73, 2.74, 2.74]}, "next_atom_beyond_those_A": 3.53, "Voronoi_volume_A3": 14.6, "from_the_nearest_Cu_site_A": 0.03, "Bader_charge_e": 0.45}, "over_the_lowest_form_eV": {"r²SCAN": 0.0}}], "lowest_form_over_the_lowest_state_of_In_here_eV": {"r²SCAN": 0.06, "PBEsol": 0.1, "RPBE": 0.08}}, {"defect": "In in place of Cu, with one Cu vacancy", "searched": {"PET-MAD": {"starts": 219, "forms": 162, "paths": 143}, "r²SCAN": {"forms": 6, "paths": 5, "further_tops_looked_at": 4}}, "forms": [{"form": "A", "In": {"height_A": 0.0, "neighbours_A": {"Cu": [2.65, 2.66, 2.68, 2.81, 2.82, 2.83, 2.83, 2.87, 2.87, 3.14, 3.14, 3.14, 3.15, 3.35, 3.35]}, "next_atom_beyond_those_A": 3.74, "Voronoi_volume_A3": 16.3, "from_the_nearest_Cu_site_A": 1.13, "Bader_charge_e": 0.45}, "emptiest_Cu_site_before_it_was_emptied": {"height_A": 1.13, "neighbours_A": {"Cu": [2.27, 2.4, 2.44, 2.44, 2.45, 2.45, 2.47, 2.62, 2.62, 2.7]}, "next_atom_beyond_those_A": 3.44, "Voronoi_volume_A3": 11.8}, "nearest_atom_to_that_site_now_A": 1.13, "In_to_that_A": 1.13, "over_the_lowest_form_eV": {"r²SCAN": 0.0}}, {"form": "B", "In": {"height_A": 1.02, "neighbours_A": {"Cu": [2.38, 2.54, 2.56, 2.58, 2.6, 2.6, 2.64, 2.7, 2.7, 2.75]}, "next_atom_beyond_those_A": 3.4, "Voronoi_volume_A3": 13.7, "from_the_nearest_Cu_site_A": 0.14, "Bader_charge_e": 0.36}, "emptiest_Cu_site_before_it_was_emptied": {"height_A": 1.13, "neighbours_A": {"Cu": [2.27, 2.4, 2.44, 2.44, 2.45, 2.45, 2.47, 2.62, 2.62, 2.7]}, "next_atom_beyond_those_A": 3.44, "Voronoi_volume_A3": 11.8}, "nearest_atom_to_that_site_now_A": 1.72, "In_to_that_A": 3.58, "over_the_lowest_form_eV": {"r²SCAN": 1.2}}], "lowest_form_over_the_lowest_state_of_In_here_eV": {"r²SCAN": 0.0, "PBEsol": 0.0, "RPBE": 0.0}, "main_hops": [{"hop": 1, "between_forms": ["one that isn't listed", "one that isn't listed"], "atoms_that_move_A": [["In", 2.4], ["Cu", 2.2], ["Cu", 0.9]], "In_at_the_top": {"height_A": 1.19, "neighbours_A": {"Cu": [2.47, 2.49, 2.49, 2.55, 2.58, 2.67, 2.71, 2.97, 2.99, 3.03, 3.1]}, "next_atom_beyond_those_A": 3.34, "Voronoi_volume_A3": 14.6, "Bader_charge_e": 0.4}, "top_over_the_lowest_form_eV": {"r²SCAN": 1.31}}, {"hop": 2, "between_forms": ["A", "B"], "atoms_that_move_A": [["Cu", 2.33], ["Cu", 2.18], ["Cu", 1.72], ["In", 1.02]], "In_at_the_top": {"height_A": 0.71, "neighbours_A": {"Cu": [2.48, 2.56, 2.65, 2.66, 2.67, 2.69, 2.71, 2.72, 2.74, 2.74, 3.01]}, "next_atom_beyond_those_A": 3.31, "Voronoi_volume_A3": 14.4, "Bader_charge_e": 0.41}, "top_over_its_two_ends_eV": {"r²SCAN": [1.38, 0.18]}, "top_over_the_lowest_form_eV": {"r²SCAN": 1.38}}], "lowest_route_along_[001]": {"hops_in_a_repeat": 7, "repeat_A": {"[001]": 1.79, "[1-20]": 4.0}, "highest_hop": 2, "migration_barrier_eV": {"r²SCAN": 1.38, "PBEsol": 1.41, "RPBE": 1.18}}, "lowest_route_along_[1-20]": {"hops_in_a_repeat": 7, "repeat_A": {"[001]": 1.79, "[1-20]": 4.0}, "highest_hop": 2, "migration_barrier_eV": {"r²SCAN": 1.38, "PBEsol": 1.41, "RPBE": 1.18}}}, {"defect": "In as an interstitial, or on a site beside an interstitial Cu atom", "searched": {"PET-MAD": {"starts": 146, "forms": 51, "paths": 407}, "r²SCAN": {"forms": 7, "paths": 6, "further_tops_looked_at": 2}}, "forms": [{"form": "A", "In": {"height_A": 0.0, "neighbours_A": {"Cu": [2.66, 2.66, 2.68, 2.71, 2.71, 2.74, 2.74, 2.76, 2.76, 2.8, 2.8, 2.86, 2.86]}, "next_atom_beyond_those_A": 3.5, "Voronoi_volume_A3": 14.8, "from_the_nearest_Cu_site_A": 0.05, "Bader_charge_e": 0.51}, "Cu_atom_farthest_off_a_site": {"height_A": 0.0, "neighbours_A": {"Cu": [2.29, 2.3, 2.34, 2.34, 2.35, 2.37, 2.37, 2.58, 2.85, 2.86], "In": [2.68]}, "next_atom_beyond_those_A": 3.66, "Voronoi_volume_A3": 10.6, "from_the_nearest_Cu_site_A": 2.01}, "In_to_that_A": 2.68, "host_atoms_well_off_their_sites": 1, "over_the_lowest_form_eV": {"r²SCAN": 0.0}}, {"form": "B", "In": {"height_A": 0.0, "neighbours_A": {"Cu": [2.66, 2.66, 2.68, 2.7, 2.7, 2.73, 2.73, 2.77, 2.77, 2.8, 2.8, 2.85, 2.85]}, "next_atom_beyond_those_A": 3.52, "Voronoi_volume_A3": 14.7, "from_the_nearest_Cu_site_A": 0.06, "Bader_charge_e": 0.51}, "Cu_atom_farthest_off_a_site": {"height_A": 0.0, "neighbours_A": {"Cu": [2.3, 2.3, 2.33, 2.34, 2.35, 2.37, 2.37, 2.6, 2.85, 2.85], "In": [2.68]}, "next_atom_beyond_those_A": 3.67, "Voronoi_volume_A3": 10.7, "from_the_nearest_Cu_site_A": 2.01}, "In_to_that_A": 2.68, "host_atoms_well_off_their_sites": 1, "over_the_lowest_form_eV": {"r²SCAN": 0.01}}, {"form": "C", "In": {"height_A": 0.95, "neighbours_A": {"Cu": [2.4, 2.58, 2.59, 2.61, 2.66, 2.67, 2.69, 2.69, 2.81, 2.81]}, "next_atom_beyond_those_A": 3.32, "Voronoi_volume_A3": 14.3, "from_the_nearest_Cu_site_A": 0.2, "Bader_charge_e": 0.4}, "Cu_atom_farthest_off_a_site": {"height_A": 0.07, "neighbours_A": {"Cu": [2.25, 2.27, 2.39, 2.39, 2.39, 2.4, 2.46, 2.47, 2.53]}, "next_atom_beyond_those_A": 2.89, "Voronoi_volume_A3": 10.8, "from_the_nearest_Cu_site_A": 1.75}, "In_to_that_A": 3.35, "host_atoms_well_off_their_sites": 1, "over_the_lowest_form_eV": {"r²SCAN": 0.6}}, {"form": "D", "In": {"height_A": 0.09, "neighbours_A": {"Cu": [2.6, 2.61, 2.62, 2.63, 2.66, 2.68, 2.76, 2.9, 2.92, 2.92, 2.93, 2.95]}, "next_atom_beyond_those_A": 3.47, "Voronoi_volume_A3": 15.4, "from_the_nearest_Cu_site_A": 0.47, "Bader_charge_e": 0.44}, "Cu_atom_farthest_off_a_site": {"height_A": 0.01, "neighbours_A": {"Cu": [2.26, 2.27, 2.36, 2.36, 2.36, 2.39, 2.47, 2.48], "In": [2.61]}, "next_atom_beyond_those_A": 2.99, "Voronoi_volume_A3": 10.8, "from_the_nearest_Cu_site_A": 1.94}, "In_to_that_A": 2.61, "host_atoms_well_off_their_sites": 2, "over_the_lowest_form_eV": {"r²SCAN": 1.1}}], "lowest_form_over_the_lowest_state_of_In_here_eV": {"r²SCAN": 0.34, "PBEsol": 0.38, "RPBE": 0.33}, "main_hops": [{"hop": 1, "between_forms": ["one that isn't listed", "C"], "atoms_that_move_A": [["Cu", 2.34], ["In", 1.25]], "In_at_the_top": {"height_A": 0.85, "neighbours_A": {"Cu": [2.37, 2.53, 2.54, 2.55, 2.64, 2.75, 2.83, 2.84, 2.91, 3.0]}, "next_atom_beyond_those_A": 3.11, "Voronoi_volume_A3": 14.7, "Bader_charge_e": 0.43}, "top_over_the_lowest_form_eV": {"r²SCAN": 1.27}}, {"hop": 2, "between_forms": ["D", "C"], "atoms_that_move_A": [["In", 2.1], ["Cu", 1.99]], "In_at_the_top": {"height_A": 0.47, "neighbours_A": {"Cu": [2.45, 2.52, 2.53, 2.69, 2.77, 2.79, 2.85, 2.87]}, "next_atom_beyond_those_A": 3.36, "Voronoi_volume_A3": 16.6, "Bader_charge_e": 0.44}, "top_over_its_two_ends_eV": {"r²SCAN": [0.17, 0.67]}, "top_over_the_lowest_form_eV": {"r²SCAN": 1.27}}], "lowest_route_along_[001]": {"hops_in_a_repeat": 7, "repeat_A": {"[001]": 1.79, "[1-20]": 4.0}, "highest_hop": 2, "migration_barrier_eV": {"r²SCAN": 1.27, "PBEsol": 1.3, "RPBE": 1.07}}, "lowest_route_along_[1-20]": {"hops_in_a_repeat": 7, "repeat_A": {"[001]": 1.79, "[1-20]": 4.0}, "highest_hop": 2, "migration_barrier_eV": {"r²SCAN": 1.27, "PBEsol": 1.3, "RPBE": 1.07}}}], "result": {"in the perfect crystal": {"carried_in_r²SCAN_by": "In in place of Cu, with one Cu vacancy", "activation_energy_eV": {"r²SCAN": 1.69, "PBEsol": 1.79, "RPBE": 1.46}}, "along [001]": {"carried_in_r²SCAN_by": "In in place of Cu, with one Cu vacancy", "activation_energy_eV": {"r²SCAN": 1.38, "PBEsol": 1.41, "RPBE": 1.18}}, "along [1-20]": {"carried_in_r²SCAN_by": "In in place of Cu, with one Cu vacancy", "activation_energy_eV": {"r²SCAN": 1.38, "PBEsol": 1.41, "RPBE": 1.18}}, "segregation_energy_eV_negative_if_bound": {"r²SCAN": -0.91, "PBEsol": -0.95, "RPBE": -0.8}, "easiest_top_over_the_lowest_state_in_the_perfect_crystal_eV": {"r²SCAN": 0.48, "PBEsol": 0.46, "RPBE": 0.38}, "easiest_direction_less_the_perfect_crystal_eV": {"r²SCAN": -0.31, "PBEsol": -0.39, "RPBE": -0.29}, "agreement": "The methods agree on the sign. In r²SCAN, PBEsol and RPBE the activation energy is lower along the boundary. They span 0.10 eV, or 26% of the largest.", "with_the_segregation_energy_counted": {"about": "That difference plus the segregation energy is the change in the activation energy of the flux of In, while it's dilute and in equilibrium with the perfect crystal. A strongly bound one soon fills its sites, and then gains less.", "easiest_direction_less_the_perfect_crystal_eV": {"r²SCAN": -1.22, "PBEsol": -1.34, "RPBE": -1.09}, "agreement": "The methods agree on the sign. In r²SCAN, PBEsol and RPBE that flux has a lower activation energy along the boundary. They span 0.25 eV, or 19% of the largest."}, "log10_rates": {"about": "The common logarithm of (kT/h) exp(−E/kT), per second, with that activation energy as E. The prefactor is assumed, and entropies and correlation are left out, so it may be off by a few powers of ten.", "at_100_C": {"easiest direction": {"r²SCAN": -5.7, "PBEsol": -6.2, "RPBE": -3.0, "spread": 3.2}, "perfect crystal": {"r²SCAN": -9.9, "PBEsol": -11.3, "RPBE": -6.8, "spread": 4.5}}, "at_400_C": {"easiest direction": {"r²SCAN": 2.8, "PBEsol": 2.6, "RPBE": 4.3, "spread": 1.7}, "perfect crystal": {"r²SCAN": 0.5, "PBEsol": -0.3, "RPBE": 2.2, "spread": 2.5}}}}, "structures": {"of": "In in place of Cu, with one Cu vacancy, at the boundary, relaxed in r²SCAN", "cell_A": [[10.727, 0.0, 0.0], [3.5757, 7.9954, 0.0], [0.0, 0.0, 24.6857]], "boundary_at_z_A": 12.34, "symbols": "Cu Cu Cu Cu Cu Cu Cu Cu Cu Cu Cu Cu Cu Cu Cu Cu Cu Cu Cu Cu Cu Cu Cu Cu Cu Cu Cu Cu Cu Cu Cu Cu Cu Cu Cu Cu Cu Cu Cu Cu Cu Cu Cu Cu Cu Cu Cu Cu Cu Cu Cu Cu Cu Cu Cu Cu Cu Cu Cu Cu Cu Cu Cu Cu Cu Cu Cu Cu Cu Cu Cu Cu Cu Cu Cu Cu Cu Cu Cu Cu Cu Cu Cu Cu Cu Cu Cu Cu Cu Cu Cu Cu Cu Cu Cu Cu Cu Cu Cu Cu Cu Cu Cu Cu Cu Cu Cu Cu Cu Cu Cu Cu Cu Cu Cu Cu Cu Cu Cu Cu Cu Cu Cu Cu Cu Cu Cu Cu Cu Cu Cu Cu Cu Cu Cu Cu Cu Cu Cu Cu Cu Cu Cu Cu Cu Cu Cu Cu Cu Cu Cu Cu Cu Cu Cu Cu Cu Cu Cu Cu Cu Cu Cu Cu Cu Cu Cu Cu Cu Cu Cu Cu Cu Cu Cu Cu Cu Cu In", "lowest_form_A": [[-0.89, 3.9, 0.0], [0.89, 2.36, 1.13], [2.68, 0.77, 1.67], [2.68, 0.77, 23.01], [0.89, 2.36, 23.55], [2.68, 3.9, 0.0], [4.47, 2.36, 1.13], [6.26, 0.77, 1.67], [6.26, 0.77, 23.01], [4.47, 2.36, 23.55], [0.89, 7.9, 0.0], [2.68, 6.36, 1.13], [4.47, 4.77, 1.67], [4.47, 4.77, 23.01], [2.68, 6.36, 23.55], [6.26, 3.9, 0.0], [8.04, 2.36, 1.13], [9.83, 0.77, 1.67], [9.83, 0.77, 23.01], [8.04, 2.36, 23.55], [4.47, 7.9, 0.0], [6.26, 6.36, 1.13], [8.04, 4.77, 1.67], [8.04, 4.77, 23.01], [6.26, 6.36, 23.55], [8.04, 7.9, 0.0], [9.83, 6.36, 1.13], [11.62, 4.77, 1.67], [11.62, 4.77, 23.01], [9.83, 6.36, 23.55], [-0.89, 3.21, 2.57], [0.89, 1.57, 3.41], [0.89, 3.99, 4.18], [-0.89, 2.4, 4.99], [0.89, 0.79, 5.79], [0.9, 3.19, 6.6], [2.65, 1.6, 7.42], [0.9, -0.0, 8.22], [0.89, 2.4, 9.07], [2.62, 0.8, 9.86], [-0.85, 3.2, 10.75], [2.91, -0.1, 12.34], [2.64, 3.21, 13.93], [-0.85, 3.2, 13.94], [2.63, 0.8, 14.82], [0.89, 2.4, 15.61], [0.9, 0.0, 16.46], [2.65, 1.6, 17.27], [0.9, 3.2, 18.08], [0.89, 0.79, 18.89], [-0.89, 2.4, 19.69], [0.89, 3.99, 20.51], [0.89, 1.57, 21.28], [-0.89, 3.21, 22.11], [2.68, 3.21, 2.57], [4.47, 1.57, 3.41], [4.47, 3.99, 4.17], [2.67, 2.39, 4.99], [4.46, 0.8, 5.79], [4.46, 3.19, 6.58], [6.26, 1.6, 7.39], [4.44, 0.01, 8.18], [4.44, 2.42, 8.96], [6.25, 0.79, 9.76], [2.64, 3.21, 10.75], [4.48, 1.62, 11.21], [6.23, 0.06, 12.34], [4.48, 1.63, 13.48], [6.25, 0.79, 14.92], [4.44, 2.42, 15.73], [4.44, 0.01, 16.51], [6.26, 1.6, 17.3], [4.46, 3.19, 18.11], [4.46, 0.8, 18.89], [2.67, 2.39, 19.7], [4.47, 3.99, 20.52], [4.47, 1.57, 21.28], [2.68, 3.21, 22.12], [0.89, 7.21, 2.56], [2.68, 5.57, 3.41], [2.68, 7.99, 4.16], [0.9, 6.4, 4.97], [2.68, 4.79, 5.8], [2.69, 7.2, 6.56], [4.46, 5.58, 7.38], [2.66, 4.0, 8.23], [2.7, 6.44, 8.95], [4.47, 4.78, 9.8], [0.86, 7.2, 10.62], [2.7, 5.64, 11.2], [4.49, 4.08, 12.34], [2.7, 5.64, 13.48], [0.85, 7.2, 14.06], [4.47, 4.78, 14.89], [2.7, 6.44, 15.73], [2.66, 4.0, 16.46], [4.46, 5.59, 17.3], [2.69, 7.2, 18.12], [2.68, 4.79, 18.89], [0.9, 6.4, 19.71], [2.68, 7.99, 20.52], [2.68, 5.57, 21.28], [0.89, 7.21, 22.12], [6.26, 3.21, 2.57], [8.05, 1.58, 3.41], [8.05, 3.99, 4.17], [6.26, 2.4, 4.98], [8.06, 0.8, 5.8], [8.06, 3.2, 6.58], [9.86, 1.59, 7.42], [8.07, 0.01, 8.2], [8.07, 2.41, 8.96], [9.89, 0.78, 9.88], [6.26, 3.2, 10.66], [8.03, 1.61, 11.21], [9.64, -0.08, 12.34], [8.03, 1.62, 13.48], [6.26, 3.2, 14.03], [9.89, 0.78, 14.81], [8.07, 2.41, 15.73], [8.07, 0.01, 16.49], [9.86, 1.59, 17.26], [8.06, 3.2, 18.1], [8.06, 0.8, 18.88], [6.26, 2.4, 19.7], [8.05, 3.99, 20.51], [8.05, 1.57, 21.27], [6.26, 3.21, 22.12], [4.47, 7.2, 2.56], [6.26, 5.57, 3.41], [6.26, 7.99, 4.16], [4.47, 6.39, 4.97], [6.26, 4.78, 5.8], [6.25, 7.19, 6.56], [8.04, 5.59, 7.38], [6.25, 3.99, 8.2], [6.24, 6.42, 8.95], [8.06, 4.75, 9.77], [4.5, 7.24, 10.79], [6.29, 5.6, 11.21], [8.04, 4.05, 12.34], [6.29, 5.6, 13.48], [4.5, 7.24, 13.9], [8.06, 4.75, 14.92], [6.24, 6.42, 15.73], [6.25, 3.99, 16.49], [8.04, 5.59, 17.3], [6.25, 7.19, 18.12], [6.26, 4.78, 18.89], [4.47, 6.39, 19.71], [6.26, 7.99, 20.52], [6.26, 5.57, 21.28], [4.47, 7.2, 22.12], [8.05, 7.21, 2.57], [9.83, 5.57, 3.41], [9.83, 8.0, 4.16], [8.04, 6.39, 4.98], [9.84, 4.8, 5.8], [9.83, 7.21, 6.56], [11.63, 5.61, 7.38], [9.85, 3.99, 8.21], [9.83, 6.42, 8.91], [11.61, 4.8, 9.78], [8.06, 7.21, 10.58], [9.78, 5.64, 11.2], [11.6, 4.34, 12.34], [9.78, 5.64, 13.48], [8.06, 7.21, 14.11], [11.61, 4.8, 14.9], [9.83, 6.42, 15.77], [9.85, 3.99, 16.47], [11.63, 5.61, 17.3], [9.83, 7.21, 18.12], [9.84, 4.8, 18.88], [8.04, 6.39, 19.71], [9.83, 8.0, 20.52], [9.84, 5.57, 21.27], [8.05, 7.2, 22.12], [0.91, 1.66, 12.34]], "top_of_the_easiest_route_A": [[-0.89, 3.9, 0.0], [0.89, 2.36, 1.13], [2.68, 0.77, 1.67], [2.68, 0.77, 23.01], [0.89, 2.36, 23.55], [2.68, 3.9, 0.0], [4.47, 2.36, 1.13], [6.26, 0.77, 1.67], [6.26, 0.77, 23.01], [4.47, 2.36, 23.55], [0.89, 7.9, 0.0], [2.68, 6.36, 1.13], [4.47, 4.77, 1.67], [4.47, 4.77, 23.01], [2.68, 6.36, 23.55], [6.26, 3.9, 0.0], [8.04, 2.36, 1.13], [9.83, 0.77, 1.67], [9.83, 0.77, 23.01], [8.04, 2.36, 23.55], [4.47, 7.9, 0.0], [6.26, 6.36, 1.13], [8.04, 4.77, 1.67], [8.04, 4.77, 23.01], [6.26, 6.36, 23.55], [8.04, 7.9, 0.0], [9.83, 6.36, 1.13], [11.62, 4.77, 1.67], [11.62, 4.77, 23.01], [9.83, 6.36, 23.55], [-0.9, 3.21, 2.57], [0.89, 1.58, 3.41], [0.89, 4.0, 4.17], [-0.9, 2.4, 4.99], [0.88, 0.81, 5.79], [0.88, 3.21, 6.59], [2.68, 1.63, 7.39], [0.88, 0.03, 8.18], [0.88, 2.44, 9.01], [2.68, 0.82, 9.76], [-0.95, 3.28, 10.7], [2.8, -0.11, 12.42], [2.5, 3.0, 13.93], [-1.1, 3.02, 13.86], [2.69, 0.7, 14.93], [0.9, 2.46, 15.84], [0.83, -0.01, 16.4], [2.68, 1.56, 17.31], [0.89, 3.18, 18.16], [0.87, 0.76, 18.86], [-0.9, 2.37, 19.7], [0.9, 3.98, 20.54], [0.89, 1.56, 21.28], [-0.9, 3.2, 22.12], [2.68, 3.21, 2.57], [4.48, 1.58, 3.41], [4.48, 4.0, 4.17], [2.68, 2.41, 4.98], [4.48, 0.82, 5.79], [4.49, 3.21, 6.58], [6.29, 1.61, 7.42], [4.49, 0.04, 8.18], [4.5, 2.44, 8.96], [6.3, 0.82, 9.87], [2.74, 3.32, 10.6], [4.41, 1.66, 11.24], [6.07, 0.1, 12.31], [4.48, 1.59, 13.52], [6.41, 0.64, 14.79], [4.5, 2.3, 15.76], [4.5, -0.06, 16.51], [6.26, 1.53, 17.31], [4.45, 3.16, 18.11], [4.46, 0.76, 18.9], [2.68, 2.36, 19.71], [4.46, 3.97, 20.52], [4.46, 1.55, 21.28], [2.68, 3.2, 22.12], [0.9, 7.21, 2.56], [2.68, 5.57, 3.41], [2.68, 8.0, 4.16], [0.9, 6.4, 4.97], [2.68, 4.8, 5.79], [2.68, 7.21, 6.57], [4.48, 5.61, 7.37], [2.68, 4.02, 8.18], [2.69, 6.44, 8.96], [4.5, 4.8, 9.76], [0.91, 7.3, 10.69], [2.71, 5.66, 11.23], [4.51, 4.0, 12.34], [2.75, 5.38, 13.52], [0.8, 6.8, 13.2], [4.56, 4.54, 14.85], [2.62, 6.43, 15.65], [2.71, 3.98, 16.42], [4.44, 5.57, 17.25], [2.68, 7.15, 18.09], [2.69, 4.76, 18.89], [0.9, 6.36, 19.71], [2.68, 7.97, 20.52], [2.69, 5.55, 21.28], [0.9, 7.2, 22.12], [6.26, 3.21, 2.57], [8.05, 1.58, 3.41], [8.05, 4.0, 4.18], [6.27, 2.41, 4.99], [8.06, 0.81, 5.8], [8.06, 3.2, 6.61], [9.82, 1.61, 7.43], [8.06, 0.02, 8.22], [8.06, 2.4, 9.1], [9.82, 0.83, 9.89], [6.31, 3.17, 10.75], [8.12, 1.6, 11.88], [9.98, -0.15, 12.31], [8.96, 0.62, 14.41], [6.51, 2.94, 13.75], [11.24, 1.18, 14.0], [8.0, 2.35, 15.73], [8.02, -0.06, 16.55], [9.8, 1.55, 17.26], [8.04, 3.16, 18.12], [8.05, 0.76, 18.92], [6.25, 2.37, 19.71], [8.04, 3.97, 20.52], [8.04, 1.56, 21.28], [6.26, 3.2, 22.12], [4.47, 7.21, 2.56], [6.26, 5.58, 3.41], [6.26, 8.01, 4.16], [4.47, 6.41, 4.97], [6.27, 4.81, 5.8], [6.26, 7.23, 6.56], [8.06, 5.62, 7.37], [6.29, 4.0, 8.22], [6.27, 6.44, 8.91], [8.05, 4.83, 9.76], [4.53, 7.22, 10.6], [6.25, 5.62, 11.2], [8.05, 4.16, 12.23], [6.36, 5.44, 13.48], [4.55, 6.9, 14.0], [8.0, 4.66, 15.0], [6.25, 6.33, 15.75], [6.24, 3.92, 16.53], [8.04, 5.56, 17.34], [6.23, 7.17, 18.1], [6.23, 4.77, 18.89], [4.46, 6.37, 19.7], [6.24, 7.97, 20.51], [6.25, 5.56, 21.28], [4.47, 7.2, 22.12], [8.05, 7.21, 2.56], [9.83, 5.58, 3.41], [9.84, 8.0, 4.16], [8.05, 6.41, 4.97], [9.84, 4.8, 5.8], [9.85, 7.22, 6.56], [11.62, 5.61, 7.38], [9.82, 4.01, 8.21], [9.84, 6.46, 8.94], [11.6, 4.84, 9.78], [8.01, 7.24, 10.59], [9.83, 5.76, 11.25], [11.56, 4.31, 12.34], [9.64, 5.46, 13.53], [8.05, 7.16, 14.12], [11.55, 4.72, 14.86], [9.85, 6.35, 15.75], [9.81, 3.94, 16.5], [11.63, 5.53, 17.29], [9.83, 7.14, 18.15], [9.83, 4.76, 18.9], [8.03, 6.37, 19.72], [9.83, 7.97, 20.53], [9.83, 5.56, 21.28], [8.04, 7.2, 22.12], [1.0, 1.75, 11.63]]}, "notes_on_the_results": {"doubts": ["For In in place of Cu, with one Cu vacancy, at the boundary: its highest hop along [001] moves 4 atoms at once, by 7.2 Å in all, in a cell only 8.8 Å wide, so its barrier may depend on that width.", "For In in place of Cu, with one Cu vacancy, at the boundary: its highest hop along [1-20] moves 4 atoms at once, by 7.2 Å in all, in a cell only 8.8 Å wide, so its barrier may depend on that width."]}, "run_times": ["search for forms and paths on the learned potential PET-MAD, 18 runs (107 to 181 atoms): 2 to 5,518 s each on 8 vCPUs (AMD EPYC, Intel Xeon).", "search for forms and paths on the learned potential PET-MAD, 2 runs (179 to 181 atoms): 2,054 to 3,536 s each on 16 vCPUs (AMD EPYC).", "r²SCAN relaxations of forms, paths and saddles in the DFT code, 28 runs (179 to 181 atoms): 177 to 1,841 s each on 16 vCPUs (AMD EPYC, Intel Xeon, Intel Xeon 6975P-C).", "r²SCAN single point, with a search for lower electronic states, in the DFT code, 13 runs (108 to 181 atoms): 371 to 2,997 s each on 16 vCPUs (AMD EPYC, AMD EPYC 9R45, Intel Xeon).", "PBEsol stresses of the perfect crystal, for its lattice, in the DFT code (1 atoms): 4 s on 16 vCPUs (AMD EPYC).", "PBEsol single point, with a search for lower electronic states, in the DFT code, 8 runs (179 to 181 atoms): 609 to 2,236 s each on 16 vCPUs (AMD EPYC, AMD EPYC 9755, Intel Xeon).", "RPBE stresses of the perfect crystal, for its lattice, in the DFT code (1 atoms): 5 s on 16 vCPUs (AMD EPYC).", "RPBE single point, with a search for lower electronic states, in the DFT code, 8 runs (179 to 181 atoms): 436 to 1,405 s each on 16 vCPUs (AMD EPYC, AMD EPYC 9R45, Intel Xeon).", "r²SCAN relaxations of forms, paths and saddles in the DFT code, 5 runs (107 to 108 atoms): 109 to 259 s each on 8 vCPUs (AMD EPYC).", "r²SCAN single point, with a search for lower electronic states, in the DFT code, 4 runs (107 to 108 atoms): 30 to 35 s each on one H200.", "PBEsol single point, with a search for lower electronic states, in the DFT code, 4 runs (107 to 108 atoms): 311 to 441 s each on 8 vCPUs (AMD EPYC).", "RPBE single point, with a search for lower electronic states, in the DFT code, 4 runs (107 to 108 atoms): 323 to 346 s each on 8 vCPUs (AMD EPYC).", "r²SCAN single point, with a search for lower electronic states, in the DFT code (107 atoms): 34 s on one H100."]}